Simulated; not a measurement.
{"series": "Paramagnetic pairs with Mg on a site of Zn in crystalline InGaZnO₄, with Ga and Zn ordered in rows, at the charge +1", "what_changes": "its partner (a small v is a vacancy)", "about": "These values are gathered from the members' own records, and the series may have further members that aren't given here. A pair of members is compared in the methods that have both. The methods disagree on it if two put it in opposite orders, each by more than any stated margin, and it's otherwise too close to tell if one is within that margin. Signs are counted likewise. A percentage is null where the mean size is within the margin. Agreement between methods doesn't show that they're right.", "quantities": [{"quantity": "the principal hyperfine coupling of ⁶⁹Ga, for the shell and along the axis where it's largest in HSE06, in MHz", "methods_and_checks": ["These are calculated by DFT in VASP, in HSE06, a dielectric-dependent PBE0, r²SCAN and PBEsol, all at HSE06's static structure, with no spin–orbit coupling. Even in the hybrids, a small isotropic part can be off by tens of per cent or more for that reason, as each record's tests on radicals show. Each cell has one k-point. For the same spin density a coupling goes as 1/S. Against measured couplings, HSE06's median error in size was 7% for nuclei other than transition-metal guests' own, which passed our check, and 39% for those, which missed it: d³ and d⁵ ions were too small, and the d⁷ and d⁸ ions of Co, Ni and Cu too large."], "members": [{"member": "Li_Zn, S = 1", "HSE06": -42.3, "DD-PBE0": -42.0, "r²SCAN": -41.3, "PBEsol": -35.4}, {"member": "O_i, S = 1/2", "HSE06": -6.03, "DD-PBE0": -5.86, "r²SCAN": -10.1, "PBEsol": -7.87}, {"member": "W_In, S = 1", "note": "on site 1 of In's 2 kinds (6 O at a mean 2.19 Å in the crystal); its one k-point may be rough; the PAW file's error in its metal's a is large. In PBEsol this coupling differs between the one k-point and a mesh by 64% of the larger.", "HSE06": 16.5, "DD-PBE0": 16.6, "r²SCAN": 16.4, "PBEsol": 10.7}], "agreement": {"margin": 1.0, "all methods": {"on_each_member's_sign": {"agree": 3, "disagree": 0}, "on_each_pair's_order": {"agree": 3, "disagree": 0}}, "DD-PBE0 against HSE06": {"on_each_member's_sign": {"agree": 3, "disagree": 0}, "on_each_pair's_order": {"agree": 3, "disagree": 0}, "mean_difference": 0.19, "mean_absolute_difference_as_percent_of_the_mean_size": 0.9, "mean_absolute_difference_in_changes_between_members_as_percent_of_their_mean_size": 0.3}, "r²SCAN against HSE06": {"on_each_member's_sign": {"agree": 3, "disagree": 0}, "on_each_pair's_order": {"agree": 3, "disagree": 0}, "mean_difference": -1.06, "mean_absolute_difference_as_percent_of_the_mean_size": 8.0, "mean_absolute_difference_in_changes_between_members_as_percent_of_their_mean_size": 8.6}, "PBEsol against HSE06": {"on_each_member's_sign": {"agree": 3, "disagree": 0}, "on_each_pair's_order": {"agree": 3, "disagree": 0}, "mean_difference": -0.247, "mean_absolute_difference_as_percent_of_the_mean_size": 22.4, "mean_absolute_difference_in_changes_between_members_as_percent_of_their_mean_size": 21.6}}}, {"quantity": "the principal hyperfine coupling of ¹¹⁵In, for the shell and along the axis where it's largest in HSE06, in MHz", "methods_and_checks": ["These are calculated by DFT in VASP, in HSE06, a dielectric-dependent PBE0, r²SCAN and PBEsol, all at HSE06's static structure, with no spin–orbit coupling. Even in the hybrids, a small isotropic part can be off by tens of per cent or more for that reason, as each record's tests on radicals show. Each cell has one k-point. For the same spin density a coupling goes as 1/S. Against measured couplings, HSE06's median error in size was 7% for nuclei other than transition-metal guests' own, which passed our check, and 39% for those, which missed it: d³ and d⁵ ions were too small, and the d⁷ and d⁸ ions of Co, Ni and Cu too large."], "members": [{"member": "Li_Zn, S = 1", "HSE06": -14.9, "DD-PBE0": -14.4, "r²SCAN": -19.2, "PBEsol": -22.8}, {"member": "O_i, S = 1/2", "HSE06": -27.4, "DD-PBE0": -26.6, "r²SCAN": -36.6, "PBEsol": -35.4}, {"member": "W_In, S = 1", "note": "on site 1 of In's 2 kinds (6 O at a mean 2.19 Å in the crystal); its one k-point may be rough; the PAW file's error in its metal's a is large. In PBEsol this coupling differs between the one k-point and a mesh by 23% of the larger.", "HSE06": 245.0, "DD-PBE0": 243.0, "r²SCAN": 322.0, "PBEsol": 437.0}], "agreement": {"margin": 1.0, "all methods": {"on_each_member's_sign": {"agree": 3, "disagree": 0}, "on_each_pair's_order": {"agree": 3, "disagree": 0}}, "DD-PBE0 against HSE06": {"on_each_member's_sign": {"agree": 3, "disagree": 0}, "on_each_pair's_order": {"agree": 3, "disagree": 0}, "mean_difference": -0.233, "mean_absolute_difference_as_percent_of_the_mean_size": 1.1, "mean_absolute_difference_in_changes_between_members_as_percent_of_their_mean_size": 1.0}, "r²SCAN against HSE06": {"on_each_member's_sign": {"agree": 3, "disagree": 0}, "on_each_pair's_order": {"agree": 3, "disagree": 0}, "mean_difference": 21.2, "mean_absolute_difference_as_percent_of_the_mean_size": 31.5, "mean_absolute_difference_in_changes_between_members_as_percent_of_their_mean_size": 31.6}, "PBEsol against HSE06": {"on_each_member's_sign": {"agree": 3, "disagree": 0}, "on_each_pair's_order": {"agree": 3, "disagree": 0}, "mean_difference": 58.7, "mean_absolute_difference_as_percent_of_the_mean_size": 72.4, "mean_absolute_difference_in_changes_between_members_as_percent_of_their_mean_size": 73.4}}}, {"quantity": "the principal hyperfine coupling of ¹⁷O, for the shell and along the axis where it's largest in HSE06, in MHz", "methods_and_checks": ["These are calculated by DFT in VASP, in HSE06, a dielectric-dependent PBE0, r²SCAN and PBEsol, all at HSE06's static structure, with no spin–orbit coupling. Even in the hybrids, a small isotropic part can be off by tens of per cent or more for that reason, as each record's tests on radicals show. Each cell has one k-point. For the same spin density a coupling goes as 1/S. Against measured couplings, HSE06's median error in size was 7% for nuclei other than transition-metal guests' own, which passed our check, and 39% for those, which missed it: d³ and d⁵ ions were too small, and the d⁷ and d⁸ ions of Co, Ni and Cu too large."], "members": [{"member": "Li_Zn, S = 1", "HSE06": -152.0, "DD-PBE0": -152.0, "r²SCAN": -160.0, "PBEsol": -90.7}, {"member": "O_i, S = 1/2", "HSE06": -208.0, "DD-PBE0": -207.0, "r²SCAN": -214.0, "PBEsol": -157.0}, {"member": "W_In, S = 1", "note": "on site 1 of In's 2 kinds (6 O at a mean 2.19 Å in the crystal); its one k-point may be rough; the PAW file's error in its metal's a is large", "HSE06": -7.22, "DD-PBE0": -7.26, "r²SCAN": -10.7, "PBEsol": -10.5}], "agreement": {"margin": 1.0, "all methods": {"on_each_member's_sign": {"agree": 3, "disagree": 0}, "on_each_pair's_order": {"agree": 3, "disagree": 0}}, "DD-PBE0 against HSE06": {"on_each_member's_sign": {"agree": 3, "disagree": 0}, "on_each_pair's_order": {"agree": 3, "disagree": 0}, "mean_difference": 0.32, "mean_absolute_difference_as_percent_of_the_mean_size": 0.3, "mean_absolute_difference_in_changes_between_members_as_percent_of_their_mean_size": 0.5}, "r²SCAN against HSE06": {"on_each_member's_sign": {"agree": 3, "disagree": 0}, "on_each_pair's_order": {"agree": 3, "disagree": 0}, "mean_difference": -5.83, "mean_absolute_difference_as_percent_of_the_mean_size": 4.8, "mean_absolute_difference_in_changes_between_members_as_percent_of_their_mean_size": 2.3}, "PBEsol against HSE06": {"on_each_member's_sign": {"agree": 3, "disagree": 0}, "on_each_pair's_order": {"agree": 3, "disagree": 0}, "mean_difference": 36.3, "mean_absolute_difference_as_percent_of_the_mean_size": 31.5, "mean_absolute_difference_in_changes_between_members_as_percent_of_their_mean_size": 32.2}}}, {"quantity": "the principal hyperfine coupling of ⁶⁷Zn, for the shell and along the axis where it's largest in HSE06, in MHz", "methods_and_checks": ["These are calculated by DFT in VASP, in HSE06, a dielectric-dependent PBE0, r²SCAN and PBEsol, all at HSE06's static structure, with no spin–orbit coupling. Even in the hybrids, a small isotropic part can be off by tens of per cent or more for that reason, as each record's tests on radicals show. Each cell has one k-point. For the same spin density a coupling goes as 1/S. Against measured couplings, HSE06's median error in size was 7% for nuclei other than transition-metal guests' own, which passed our check, and 39% for those, which missed it: d³ and d⁵ ions were too small, and the d⁷ and d⁸ ions of Co, Ni and Cu too large."], "members": [{"member": "Li_Zn, S = 1", "HSE06": -7.33, "DD-PBE0": -7.28, "r²SCAN": -8.22, "PBEsol": -8.47}, {"member": "O_i, S = 1/2", "HSE06": -0.69, "DD-PBE0": -0.68, "r²SCAN": -1.2, "PBEsol": -1.35}, {"member": "W_In, S = 1", "note": "on site 1 of In's 2 kinds (6 O at a mean 2.19 Å in the crystal); its one k-point may be rough; the PAW file's error in its metal's a is large", "HSE06": 3.27, "DD-PBE0": 3.28, "r²SCAN": 3.63, "PBEsol": 3.03}], "agreement": {"margin": 1.0, "all methods": {"on_each_member's_sign": {"agree": 2, "disagree": 0, "too_close_to_tell": 1}, "on_each_pair's_order": {"agree": 3, "disagree": 0}}, "DD-PBE0 against HSE06": {"on_each_member's_sign": {"agree": 2, "disagree": 0, "too_close_to_tell": 1}, "on_each_pair's_order": {"agree": 3, "disagree": 0}, "mean_difference": 0.0233, "mean_absolute_difference_as_percent_of_the_mean_size": 0.6, "mean_absolute_difference_in_changes_between_members_as_percent_of_their_mean_size": 0.4}, "r²SCAN against HSE06": {"on_each_member's_sign": {"agree": 2, "disagree": 0, "too_close_to_tell": 1}, "on_each_pair's_order": {"agree": 3, "disagree": 0}, "mean_difference": -0.347, "mean_absolute_difference_as_percent_of_the_mean_size": 15.6, "mean_absolute_difference_in_changes_between_members_as_percent_of_their_mean_size": 11.8}, "PBEsol against HSE06": {"on_each_member's_sign": {"agree": 2, "disagree": 0, "too_close_to_tell": 1}, "on_each_pair's_order": {"agree": 3, "disagree": 0}, "mean_difference": -0.68, "mean_absolute_difference_as_percent_of_the_mean_size": 18.1, "mean_absolute_difference_in_changes_between_members_as_percent_of_their_mean_size": 8.5}}}]}